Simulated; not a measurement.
{"formula": "CePaS4", "space_group": "I4_1/amd", "property": "band gap", "method": {"name": "HSE06, without phonons or spin–orbit coupling", "program": "dft", "known_error": "We have no test on such magnets, and in our tests on 44 magnetic insulators of 3d metals HSE06 missed the measured gap by 0.7 eV on average."}, "notes": ["Whether the gap is direct is judged in the zone of the magnetic cell, which is twice as large as the crystal's primitive cell and folds its bands.", "Spin–orbit coupling, which is left out, splits the 5f bands of protactinium, and may change this gap markedly.", "HSE06 with spin–orbit coupling isn't set up here for magnets.", "The remaining notes are on the crystal's structure and ground state.", "Few compounds of Pa have been made, so a missing competing phase is likelier than usual.", "r²SCAN leaves the 4f electron of trivalent Ce at the Fermi level, which can make an insulator a metal. A partly filled 4f shell has several states in r²SCAN, and a calculation can end in one that is up to 0.1 eV per atom above the lowest.", "Spin–orbit coupling, which is left out, splits the 5f bands of protactinium, and may change the band gap markedly.", "r²SCAN can choose the wrong magnetic order, or give one to a crystal that really has none."], "caution": "The crystal's structure or ground state is in some doubt; see the notes after the results.", "structure": {"origin_choice": 2, "cell": {"a": 6.599, "c": 13.05}, "sites": [["Ce", "4a", 0, 0.75, 0.125], ["Pa", "4b", 0, 0.25, 0.375], ["S", "16f", 0.2651, 0, 0]], "relaxed_in": "r²SCAN", "starting_structure": "a guess, made by putting other elements into another crystal's structure, and relaxing or resizing it with learned potentials"}, "values": {"band_gap_eV": 1.76, "gap_type": "direct", "least_direct_gap_eV": 1.76, "band_gap_with_spin_orbit_eV": null}, "ground_state": {"method": "r²SCAN", "program": "dft", "energy_above_hull_meV_per_atom": 0, "band_gap_eV": 0.11, "magnetic_order": "antiferromagnetic", "kind_of_order_is_decided_in_this_method": false}, "notes_on_the_results": {"notes": ["HSE06's result is from a start with the d or f orbitals filled another way.", "From the usual start a spin turned over, and the run ended within 1 meV per atom of it, with no atom moved.", "The remaining notes are on the crystal's structure and ground state.", "The magnetic order is undecided, since the states that were compared may fill their orbitals differently."]}, "run_times": {"this_property": ["HSE06 single point with band energies (24 atoms, 15 k-points, bands at 7 k-points, spin-polarised): 38 min on 16 vCPUs (AMD EPYC).", "HSE06 single point with band energies (24 atoms, 15 k-points, bands at 7 k-points, spin-polarised): 30 min on 32 vCPUs (Intel Xeon).", "PBEsol+U single point, with its SCF unconverged (24 atoms, 9 k-points, spin-polarised): 17 min on 4 vCPUs (Intel Xeon).", "PBEsol+U single point, 2 runs (24 atoms, 9 k-points, spin-polarised): 46 s to 2.8 min each on 4 vCPUs (Intel Xeon).", "PBEsol+U search for the lowest filling of the orbitals (24 atoms, 9 k-points, spin-polarised, light settings): 4.2 min on 4 vCPUs (Intel Xeon).", "Together these used 28 vCPU-hours."]}}